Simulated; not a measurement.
{"property": "segregation of a dopant, solute or vacancy to a planar fault", "host": "Ru", "host_structure": "hcp", "fault": "coherent twin boundary on (1 0 -1 1)", "guest": "Sb on a site of Ru", "series": ["Guests on sites of Ru at the coherent twin boundary on (1 0 -1 1) in hcp Ru"], "definition": "A segregation energy is that of the cell with the guest at a site, less that with it at the reference, 8.4 Å from the fault's middle. A negative one means that the fault binds the guest. The crystal is mirrored across the boundary.", "method": "r²SCAN, with plane waves and PAW, in a fixed periodic cell of 252 sites, in which the faults lie 19 Å apart and the guest 9.7 Å from its images. The learned potential PET-MAD, which knows no charge, relaxed 15 starts, with the guest or its neighbours pushed off each site. r²SCAN relaxed every atom, from each ideal site, keeping each start's symmetry. The plane waves faded out smoothly about a cutoff of 450 eV, with Gaussian smearing of 0.2 eV, and energies are taken to zero width. It was relaxed on 4×3×1 k-points, and its energy is on 7×6×1 (generalised). The DFT code's search for lower electronic states ran on each final structure, on the coarser mesh, and included magnetic ones. PBEsol and RPBE repeated the main sites as single points on r²SCAN's structures, at 360 and 360 eV. The structures were scaled by 0.996 for PBEsol and 1.011 for RPBE, which brings the pure host to that functional's own volume. There is no spin–orbit coupling, and no vibration or temperature. Neighbours are listed out to 3.22 Å, or to 1.22 times the nearest one's distance if that is more.", "known_errors": "These segregation energies haven't been checked against measurements. Wider or longer cells, or denser k-meshes, moved the energies of ten substitutional solutes in nonmagnetic elemental metals by 0.005 eV (5%) on average, and at most by 0.02. Larger cells weren't tried in compounds. A search with three times the starts and no symmetry changed one of 13 cases drawn at random, none of them an interstitial, by over 0.01 eV. That was Ni in TiN, by 0.06, which can leave its site in several directions. A metal's expansion is an estimate, corrected by the finer mesh's stress and a guessed stiffness, and can differ by 0.05 Å from its relaxed structure's.", "segregation_energy_on_the_tighter_site_in_the_fault's_middle_plane_eV": {"r2SCAN": -0.327, "PBEsol": -0.333, "RPBE": -0.308}, "agreement": "The methods agree on the sign. They span 0.025, or 8% of their mean size.", "sites": [{"height_ang": 0.0, "segregation_energy_eV": {"r2SCAN": -0.327, "PBEsol": -0.333, "RPBE": -0.308}, "r2SCAN": {"without_the_guest": {"neighbours_ang": "2 Ru at 2.526, 4 Ru at 2.610, 2 Ru at 2.617, 1 Ru at 2.623, 2 Ru at 2.704", "bader_charge_e": 0.0}, "neighbours_ang": "2 Ru at 2.608, 1 Ru at 2.677, 4 Ru at 2.686, 2 Ru at 2.702, 2 Ru at 2.740", "move_off_the_site_ang": 0.03, "bader_charge_e": 0.41, "segregation_on_the_coarser_mesh_eV": -0.364}}, {"height_ang": 0.0, "segregation_energy_eV": {"r2SCAN": -0.118, "PBEsol": -0.139, "RPBE": -0.127}, "r2SCAN": {"without_the_guest": {"neighbours_ang": "2 Ru at 2.617, 1 Ru at 2.623, 2 Ru at 2.704, 4 Ru at 2.726, 4 Ru at 2.886", "bader_charge_e": 0.0}, "neighbours_ang": "2 Ru at 2.659, 1 Ru at 2.674, 2 Ru at 2.771, 4 Ru at 2.798, 4 Ru at 2.953", "move_off_the_site_ang": 0.01, "bader_charge_e": 0.42, "segregation_on_the_coarser_mesh_eV": -0.162}}, {"height_ang": -1.89, "segregation_energy_eV": {"r2SCAN": -0.062}, "r2SCAN": {"without_the_guest": {"neighbours_ang": "3 Ru at 2.609, 1 Ru at 2.675, 2 Ru at 2.685, 2 Ru at 2.704, 2 Ru at 2.716, 2 Ru at 2.726", "bader_charge_e": -0.01}, "neighbours_ang": "1 Ru at 2.628, 2 Ru at 2.681, 2 Ru at 2.739, 1 Ru at 2.745, 2 Ru at 2.767, 2 Ru at 2.801, 2 Ru at 2.813", "move_off_the_site_ang": 0.07, "bader_charge_e": 0.41, "segregation_on_the_coarser_mesh_eV": -0.097}}, {"height_ang": -8.07, "segregation_energy_eV": {"r2SCAN": 0.02}, "r2SCAN": {"without_the_guest": {"neighbours_ang": "6 Ru at 2.642, 6 Ru at 2.705", "bader_charge_e": 0.0}, "neighbours_ang": "5 Ru at 2.712, 1 Ru at 2.723, 4 Ru at 2.765, 2 Ru at 2.771", "move_off_the_site_ang": 0.0, "bader_charge_e": 0.42, "segregation_on_the_coarser_mesh_eV": 0.015}}, {"height_ang": -8.41, "role": "the reference", "stands_at_eV": 0.0, "r2SCAN": {"without_the_guest": {"neighbours_ang": "6 Ru at 2.643, 4 Ru at 2.702, 2 Ru at 2.705", "bader_charge_e": 0.0}, "neighbours_ang": "3 Ru at 2.710, 2 Ru at 2.716, 1 Ru at 2.723, 4 Ru at 2.762, 2 Ru at 2.772", "move_off_the_site_ang": 0.0, "bader_charge_e": 0.42}}], "relaxation_volume_at_the_reference_from_the_cell's_pressure_r2SCAN_ang3": 6.0, "clean_fault_r2SCAN": {"energy_mJ_per_m2": 589, "expansion_along_the_normal_ang": 0.06, "volume_for_each_site_ang3": 13.55}, "perfect_crystal_r2SCAN": {"space_group": "P6_3/mmc (194)", "unstrained_cell_to_which_the_indices_refer": {"a_ang": 2.704, "b_ang": 2.704, "c_ang": 4.263, "alpha": 90.0, "beta": 90.0, "gamma": 120.0}, "bulk_modulus_at_fixed_shape_and_sites_GPa": 338}, "structures_r2SCAN": {"about": "The atoms are those nearest the guest, in Å from it, with z along the fault's normal.", "cell_ang": [[0.0, -9.727, 0.0], [9.465, 4.864, 0.0], [0.0, 0.0, 37.078]], "at_a_height_of_0.0_ang": ["Sb 0.000 0.000 0.000", "Ru 0.000 -1.161 -2.335", "Ru 0.000 -1.161 2.335", "Ru 0.000 2.677 0.000", "Ru 1.414 1.185 -1.952", "Ru 1.414 1.185 1.952", "Ru -1.414 1.185 -1.952", "Ru -1.414 1.185 1.952", "Ru 1.369 -2.330 0.000", "Ru -1.369 -2.330 0.000", "Ru 2.740 -0.031 0.000", "Ru -2.740 -0.031 0.000", "Ru 2.707 -1.130 -2.290", "Ru 2.707 -1.130 2.290", "Ru -2.707 -1.130 -2.290", "Ru -2.707 -1.130 2.290", "Ru -2.710 2.587 0.000", "Ru 2.710 2.587 0.000", "Ru 0.000 -3.702 -1.878", "Ru 0.000 -3.702 1.878", "Ru 1.356 -0.007 -4.311", "Ru 1.356 -0.007 4.311", "Ru -1.356 -0.007 -4.311", "Ru -1.356 -0.007 4.311", "Ru 0.000 2.251 -3.973", "Ru 0.000 2.251 3.973", "Ru -1.353 3.745 -2.278", "Ru -1.353 3.745 2.278", "Ru 1.353 3.745 -2.278", "Ru 1.353 3.745 2.278"], "at_the_reference": ["Sb 0.000 0.000 0.000", "Ru 0.000 -2.688 0.338", "Ru 1.380 2.305 0.356", "Ru -1.380 2.305 0.356", "Ru -1.380 -1.535 -1.765", "Ru 1.380 -1.535 -1.765", "Ru 0.000 1.164 2.462", "Ru 2.761 -0.002 0.011", "Ru -2.761 -0.002 0.011", "Ru -1.393 -1.136 2.098", "Ru 1.393 -1.136 2.098", "Ru 1.372 1.153 -2.115", "Ru -1.372 1.153 -2.115", "Ru -2.704 -2.616 0.339", "Ru 2.704 -2.616 0.339", "Ru 0.000 3.377 -1.717", "Ru 2.706 1.131 2.404", "Ru -2.706 1.131 2.404", "Ru 0.000 -0.374 -3.777", "Ru 0.000 -3.731 -2.057", "Ru 0.000 3.740 2.048", "Ru -1.357 -3.745 2.399", "Ru 1.357 -3.745 2.399", "Ru 1.356 0.004 4.456", "Ru -1.356 0.004 4.456", "Ru 4.061 2.256 0.346", "Ru -4.061 2.256 0.346", "Ru -4.063 -1.499 -1.722", "Ru 4.063 -1.499 -1.722", "Ru 2.703 3.389 -1.717"]}, "run_times": ["r²SCAN relaxation of the perfect crystal, in the DFT code (2 atoms): 19 s on 8 vCPUs (AMD EPYC).", "a search of a boundary's structures on the learned potential PET-MAD (36 atoms): 39 s on 16 vCPUs (Intel Xeon).", "r²SCAN relaxation of a fault, with single points of it and of the perfect crystal, in the DFT code (36 atoms): 875 s on 16 vCPUs (AMD EPYC).", "a search of a guest's sites and forms on the learned potential PET-MAD (252 atoms): 61 s on 16 vCPUs (Intel Xeon).", "r²SCAN runs of the wide cell without a guest, in the DFT code, 2 runs (252 atoms): 878 to 3,319 s each on 16 vCPUs (AMD EPYC 9755, Intel Xeon).", "r²SCAN relaxation and single point of a guest at one site, in the DFT code, 5 runs (252 atoms): 2,790 to 5,572 s each on 32 vCPUs (AMD EPYC 9755, Intel Xeon).", "PBEsol search for the perfect crystal's volume, in the DFT code (2 atoms): 7 s on 8 vCPUs (AMD EPYC).", "PBEsol single points on r²SCAN's structures, in the DFT code, 3 runs (252 atoms): 1,629 to 3,250 s each on 32 vCPUs (AMD EPYC 9755, Intel Xeon).", "RPBE search for the perfect crystal's volume, in the DFT code (2 atoms): 9 s on 8 vCPUs (AMD EPYC).", "RPBE single points on r²SCAN's structures, in the DFT code, 3 runs (252 atoms): 1,532 to 1,846 s each on 32 vCPUs (AMD EPYC 9755, Intel Xeon)."]}